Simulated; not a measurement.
{"reaction": "RuOF4 + N2H4 → RuO(NH2NH)F3 + HF", "what": "Protolysis in the gas: the NH2NH of N2H4 takes the place of F on Ru, and that leaves with its H.", "about": "One reaction of two uncharged molecules in the gas. The first is a precursor for atomic layer or chemical vapour deposition, a fragment of one or the product of its earlier exchanges, and the other a co-reactant, etchant, by-product or radical that it may meet. Such reactions run where doses overlap, and are only analogues of those on a surface. The reaction was listed by rule, so the same pair may react faster in another way, and its molecules may never have been made. Each is taken as a monomer, though some, such as BH3 and many of Al's, dimerise. Formulas show which atoms are joined, and no multiple bonds.", "method": {"program": "PySCF 2.15.1, in Gaussian basis sets with density fitting. Elements beyond Kr have scalar-relativistic core potentials, and lighter ones no relativity.", "search": "The learned potential OrbMol-v2 searched each molecule's shapes, conformers and spins. It sought the path from random guesses with the bonds half made, and by drawing the free molecules together, and followed each saddle down on both sides. Isomers of one complex are taken to interconvert freely.", "structures": "The lowest few forms of each molecule and the lowest path's saddles were relaxed in ωB97X-D3(BJ), in def2-TZVP with def2-SVP on C and H. So were that path's intermediates, and the reactants' complex and the deepest one where the potential binds them by over 34 kJ/mol, in one whole spin. That functional also gave the harmonic vibrations (by finite differences), the dipoles, the Mayer bond orders and the Hirshfeld charges, whose free atoms are spherical, spin-restricted Hartree–Fock ones.", "energies": "Single points on those structures in def2-TZVPD, with no counterpoise correction. ωB97M-V is the main method, and each molecule has the spin that is lowest in it. Open shells are unrestricted, and so is a singlet saddle, pair's complex or molecule with a partly filled d shell, where ωB97X-D3(BJ) finds that lower. Those states were tested for stability only in that functional, from which the others start. The d⁰ molecules of Cr, Ru and Os were tested too, unless a doubt says otherwise, but are taken as open shells only where all four functionals prefer that by 8 kJ/mol or more, since exact exchange favours it. Other singlet molecules are restricted and untested. r²SCAN has no exact exchange, and usually puts barriers too low. Spin–orbit coupling is left out, but for the levels of free O, OH and halogen atoms, which are from separate first-order PBE0 runs in our DFT code.", "CCSD(T)": "On restricted Hartree–Fock orbitals with a frozen core, in def2-TZVPP, plus MP2's change on going to def2-QZVPP. It isn't extrapolated to a complete basis. Transition metals' outer s and p shells, and the d shells of Ga to Br and In to I, are correlated in these valence bases with no counterpoise correction, which overbinds their saddles and complexes (by up to 26 kJ/mol, or 39%, in a few tests in MP2).", "thermal_terms": "Ideal gases at 1 bar, of rigid rotors with unscaled harmonic vibrations, each in one conformer. The entropy of modes under about 100 cm⁻¹ is damped by Grimme's formula. All the methods share these terms.", "rates": "Transition-state theory from the free reactants over each saddle, with Eckart's tunnelling. That is in series with their meeting, as hard spheres 5 Å across, and with the products' parting, by detailed balance with such a meeting (or for a single product, with its falling apart at kT/h). They're forward rates, in the limit of high pressure, with any complex in a steady state. An error of 10 kJ/mol changes one eightfold at 300 °C. The shared entropies' error can be tenfold too, and isn't in the spread."}, "known_errors": ["Against measurements on small molecules, ωB97M-V missed three of our five marks. Its reaction enthalpies are off by 7 kJ/mol on average (8%) in 27 cases with no transition metal, which passed, and by 20 (24%) in 14 with one, which missed. Its 16 rates of abstraction are off threefold on average, which passed. Its 12 other rates are off twentyfold, and their changes between like cases by 106%, which missed. The worst are its only two of transition metals: Ti(NMe2)4 with NH3 is ten million times too slow, for no known reason, and Fe(CO)4 with H2, which changes spin, 20,000 times too fast. Its 20 activation energies are off by 7 kJ/mol (42%), which missed. In that order CCSD(T), which lacks that Ti case, is off by 6%, 16%, elevenfold, eightfold and 21%. Four more cases have no calculated rate. Nearly all the rates are of silanes and germanes, and none is of Mo, W, Ru, Rh or Ir, nor of an exchange between centres, a silylation, an addition to an oxo or a transfer of O.", "In 47 random cases with a rate, most of them small, a separate search from other random starts gave one over ten times higher in 1 (2%), by 300,000 times, and over ten times lower in 2.", "DFT refines only the potential's lowest saddle for a stage, unless that fails. "], "molecules": {"RuOF4": {"spin": "singlet", "other_spins_over_it_kJ_mol": {"triplet": {"ωB97M-V": 39.7, "PW6B95-D3(BJ)": 29.9, "PBE0-D3(BJ)": 22.1, "r²SCAN-D4": 12.0}}, "reacting_bonds": ["Ru–F 1.83 Å, order 0.83"], "charges_e": ["Ru +1.00"], "dipole_D": 2.36, "symmetry_number": 4}, "N2H4": {"spin": "singlet", "reacting_bonds": ["H–N 1.02 Å, order 0.99"], "dipole_D": 2.04, "symmetry_number": 2}, "RuO(NH2NH)F3": {"spin": "singlet", "other_spins_over_it_kJ_mol": {"triplet": {"ωB97M-V": 3.5, "PW6B95-D3(BJ)": 22.5, "PBE0-D3(BJ)": 26.6, "r²SCAN-D4": 61.8}}, "reacting_bonds": ["Ru–N 1.85 Å, order 1.14; summed over that group's 2 donor atoms, 1.26"], "charges_e": ["Ru +0.88"], "dipole_D": 4.75, "symmetry_number": 1}, "HF": {"spin": "singlet", "reacting_bonds": ["H–F 0.93 Å, order 0.97"], "dipole_D": 1.9, "symmetry_number": 1}}, "reaction_enthalpy_at_298_K_kJ_mol": {"ωB97M-V": -124.8, "PW6B95-D3(BJ)": -142.3, "PBE0-D3(BJ)": -143.7, "r²SCAN-D4": -139.2, "CCSD(T)": -151.4, "range": "26.6 kJ/mol, 19% of their mean size", "signs": "agree"}, "of_which_zero_point_kJ_mol": -6.7, "reaction_entropy_at_298_K_J_mol_K": -12.3, "ωB97M-V_reaction_free_energy_at_1_bar_kJ_mol": {"100 °C": -120.2, "200 °C": -119.2, "300 °C": -118.5, "400 °C": -118.0}, "paths": [{"whole_spin": "singlet", "tries": 216, "path": "The lowest found. A lower one may exist.", "stages": [{"saddle_between": "the reactants' complex and the products' complex, by descents in DFT", "imaginary_mode_cm-1": "773i", "enthalpy_over_the_free_reactants_at_298_K_kJ_mol": {"ωB97M-V": -64.9, "PW6B95-D3(BJ)": -70.8, "PBE0-D3(BJ)": -78.1, "r²SCAN-D4": -93.6, "CCSD(T)": -77.0, "range": "28.7 kJ/mol, 37% of their mean size", "signs": "agree"}, "of_which_zero_point_kJ_mol": -4.8, "entropy_at_298_K_J_mol_K": -163.6, "parting": ["Ru–F 2.19 Å, order 0.42", "H–N 1.25 Å, order 0.48"], "forming": ["Ru–N 2.03 Å, order 0.80; summed over that group's 2 donor atoms, 0.91", "H–F 1.16 Å, order 0.49"], "charge_on_the_first_reactants_atoms_e": -0.29, "structure_Å": "Ru 0.00 0.00 0.00; F -1.23 0.45 1.34; F 0.86 0.00 -1.66; F -1.01 1.70 -0.95; F -1.40 -0.85 -0.83; O 1.00 -0.92 0.83; N 0.87 1.81 0.31; H -0.08 2.17 -0.42; H 1.78 1.82 -0.14; N 0.93 2.32 1.60; H 1.40 1.69 2.23; H -0.02 2.48 1.93"}], "lowest_complexes_found": [{"what": "the products' complex", "enthalpy_over_the_free_reactants_at_298_K_kJ_mol": {"ωB97M-V": -186.9, "PW6B95-D3(BJ)": -184.0, "PBE0-D3(BJ)": -187.3, "r²SCAN-D4": -152.5, "range": "34.8 kJ/mol, 20% of their mean size", "signs": "agree"}, "entropy_at_298_K_J_mol_K": -136.8, "parting": ["Ru–F 3.53 Å, order 0.00", "H–N 2.60 Å, order 0.00"], "forming": ["Ru–N 1.95 Å, order 0.73; summed over that group's 2 donor atoms, 0.75", "H–F 0.99 Å, order 0.81"], "other_bonds_between_the_two": ["F–H 1.44 Å, order 0.19"], "charge_on_the_first_reactants_atoms_e": -0.5, "spin_on_them": 0.91}, {"what": "the reactants' complex", "enthalpy_over_the_free_reactants_at_298_K_kJ_mol": {"ωB97M-V": -105.4, "PW6B95-D3(BJ)": -105.0, "PBE0-D3(BJ)": -103.0, "r²SCAN-D4": -116.3, "range": "13.3 kJ/mol, 12% of their mean size", "signs": "agree"}, "entropy_at_298_K_J_mol_K": -149.7, "parting": ["Ru–F 1.87 Å, order 0.77", "H–N 1.02 Å, order 0.98"], "forming": ["Ru–N 2.25 Å, order 0.52; summed over that group's 2 donor atoms, 0.55", "H–F 2.26 Å, order 0.00"], "charge_on_the_first_reactants_atoms_e": -0.22}]}], "rates": {"°C": [100, 200, 300, 400], "log10_rate_constant_cm3_per_molecule_and_s": {"ωB97M-V": [-9.4, -9.3, -9.4, -9.6], "PW6B95-D3(BJ)": [-9.4, -9.3, -9.3, -9.4], "PBE0-D3(BJ)": [-9.4, -9.3, -9.3, -9.3], "r²SCAN-D4": [-9.4, -9.3, -9.3, -9.3], "CCSD(T)": [-9.4, -9.3, -9.3, -9.3], "range": [0.0, 0.0, 0.1, 0.3]}, "ωB97M-V_log10_chance_per_collision": [0.0, 0.0, -0.1, -0.3], "ωB97M-V_limited_at_300_°C_by": "the reactants' meeting, so this is only a ceiling, and the need to line up can make the real rate far lower", "ωB97M-V_tunnelling_factor_at_the_highest_saddle": [1.0, 1.0, 1.0, 1.0]}, "doubts": ["Some of these results are doubtful; see the notes after them."], "notes_on_the_results": {"doubts": ["A complex mixes spins (⟨S²⟩ is 1.00 in ωB97M-V, for 0), so one determinant describes it poorly, and nothing was projected out.", "Its highest saddle lies below the free reactants in electronic energy, where transition-state theory overstates the rate. No barrier was sought on the way into the complex before it."]}, "run_times": ["search over shapes, conformers and spins, with the learned potential OrbMol-v2, 4 runs (2 to 10 atoms): 12 to 78 s each on 4 vCPUs (AMD EPYC, Intel Xeon).", "ωB97X-D3(BJ) relaxations and vibrations, and single points in four functionals, in PySCF, 2 runs (6 to 10 atoms): 1,940 to 3,253 s each on 16 vCPUs (AMD EPYC).", "ωB97X-D3(BJ) relaxations and vibrations, and single points in four functionals, in PySCF, 2 runs (2 to 6 atoms): 10 to 35 s each on 4 vCPUs (AMD EPYC).", "search for a reaction's path, with the learned potential OrbMol-v2, 2 runs (12 atoms): 380 to 686 s each on 16 vCPUs (AMD EPYC).", "ωB97X-D3(BJ) saddle search and vibrations, and single points in four functionals, in PySCF (12 atoms): 2,330 s on 8 vCPUs (Intel Xeon).", "ωB97X-D3(BJ) relaxation of a complex, its vibrations, and single points in four functionals, in PySCF, 2 runs (12 atoms): 1,143 to 2,759 s each on 8 vCPUs (AMD EPYC).", "CCSD(T) in a triple-zeta basis, and MP2 in that and a quadruple-zeta one, in PySCF, 2 runs (10 to 12 atoms): 1,410 to 4,055 s each on 16 vCPUs (AMD EPYC, Intel Xeon).", "CCSD(T) in a triple-zeta basis, and MP2 in that and a quadruple-zeta one, in PySCF (6 atoms): 455 s on 8 vCPUs (Intel Xeon).", "CCSD(T) in a triple-zeta basis, and MP2 in that and a quadruple-zeta one, in PySCF, 2 runs (2 to 6 atoms): 4 to 22 s each on 4 vCPUs (AMD EPYC)."]}